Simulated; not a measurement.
{"formula": "Y3Ga5SiO14", "space_group": "P3", "property": "effective masses", "method": {"name": "r²SCAN without spin–orbit coupling or phonons, as the bare bands' conductivity masses, averaged over each edge's carriers at 300 K", "program": "The DFT code and BoltzTraP2 26.3.1", "known_error": "We have no test on bands as narrow as its holes', whose masses depend strongly on the functional, and whose real carriers often hop as small polarons, while in our tests the electrons' masses of 12 semiconductors were 8% off HSE06's."}, "notes": ["A carrier's mass is the harmonic mean over directions.", "The distance to the next band is the least at one k-point, among the states within 0.1 eV of the edge.", "The remaining notes are on the crystal's structure and ground state.", "The gap in r²SCAN is typically 20 to 30% too narrow, by our tests."], "structure": {"cell": {"a": 7.932, "c": 5.017}, "sites": [["Y", "3d", 0.3152, 0.072, 0], ["Ga", "1a", 0, 0, 0.4573], ["Ga", "1b", "1/3", "2/3", 0.9866], ["Ga", "3d", 0.0937, 0.6643, 0.4845], ["Si", "1c", "2/3", "1/3", 0.5403], ["O", "1a", 0, 0, 0.8141], ["O", "1c", "2/3", "1/3", 0.2181], ["O", "3d", 0.0203, 0.8107, 0.2717], ["O", "3d", 0.1075, 0.5119, 0.2258], ["O", "3d", 0.182, 0.4397, 0.7463], ["O", "3d", 0.4704, 0.3191, 0.6747]], "relaxed_in": "r²SCAN", "starting_structure": "a guess, made by putting other elements into another crystal's structure, and relaxing or resizing it with learned potentials"}, "values": {"electron_mass_mₑ": 0.41, "electron_masses_by_direction_mₑ": {"in the ab plane": 0.41, "along c": 0.4}, "electron_density_of_states_mass_mₑ": 0.4, "effective_density_of_conduction_states_at_300_K_per_cm3": 6.3e+18, "conduction_bottom_at": "Γ", "distance_to_the_next_conduction_band_eV": 1.49, "hole_mass_mₑ": 6.8, "hole_masses_by_direction_mₑ": {"in the ab plane": 11, "along c": 3.9}, "hole_density_of_states_mass_mₑ": 14, "effective_density_of_valence_states_at_300_K_per_cm3": 1.3e+21, "valence_top_at": "M", "distance_to_the_next_valence_band_eV": 0.0}, "ground_state": {"method": "r²SCAN", "program": "dft", "energy_above_hull_meV_per_atom": 56, "magnetic_order": "none"}, "run_times": {"this_property": ["r²SCAN single point with band energies, 6 runs (23 atoms, 36 k-points): from 12 s (bands at 27 k-points) to 56 s (bands at 320 k-points) on 16 vCPUs (AMD EPYC), summing to 3.4 min.", "r²SCAN single point with band energies (23 atoms, 36 k-points, bands at 1 k-point): 16 s on 4 vCPUs (AMD EPYC).", "BoltzTraP2, band interpolation and Boltzmann transport (23 atoms, 8 bands, 456 irreducible k-points): 24 s on 4 vCPUs (AMD EPYC).", "Together these used 57 vCPU-minutes."]}}